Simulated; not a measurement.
{"material": "Fd-3m LiZn(100) on I4/mmm Na₂HgO₂(001)", "family": "metals on semiconductors and insulators", "design": {"substrate": "Na2HgO2", "film": "LiZn", "fit": 1}, "method": "One abrupt interface between two stoichiometric slabs in vacuum, at 0 K, with the film strained to the substrate. Indices are on the axes of each space group's standard setting. Each crystal was relaxed beforehand in r²SCAN+rVV10 in VASP. The learned potential PET-MAD ranked its faces and endings, and with D3 chose the arrangement, and but for magnetic metals and some other magnets set the film's thinning and inner displacements and each slab's far face, which DFT holds as they are. r²SCAN+rVV10 in our DFT code (PAW, 480 eV, dipole correction) relaxed up to 6 Å on each side of the interface, and the same atoms of each slab alone, for up to three pairs of endings. The values are those of the pair with the highest work of separation less the cost of its two cuts, which is the potential's less what the bare slabs gain in DFT. Band edges are those of the unstrained bulk crystals in HSE06, plus any spin–orbit shift from r²SCAN in VASP, lined up by the atoms' potentials in each slab's middle, and followed to the interface along any field there.", "check_against_measurements": {"summary": "The barriers were compared with published measurements on 249 pairs, whatever face was measured and with a pair's two barriers related by its measured gap, and were 0.45 eV off for electrons and 0.53 for holes (root mean square), with the largest misses on wide gaps. Their differences between two substrates under one metal beat predicting none, though for electrons only narrowly without the gaps of over 5 eV, but those between two metals on one substrate didn't: they were 0.44 eV off against 0.38, though 70% of those measured at 0.2 eV or more had the right sign. The works were compared with those of 62 pairs, mostly from liquid drops on ceramics or glass and then raised by 28% (the median by which the solid metals' calculated surface energies exceed their liquids' measured surface tensions), and were 0.76 J/m² too high on average, most of all on nitrides, SiC and diamond, and their differences were worse than predicting none (1.04 against 0.54 J/m²). The dipole is unchecked. Where two metals' barriers were calculated to differ by 0.65 eV or more, the measured difference was typically a third of that, so a ranking of metals is the calculation's, and may not hold in real contacts. The 25 electron barriers that were calculated at 0.6 eV or less, with 1.5 eV or more for holes, were 0.5 eV too low on average. About a fifth of the library was added after this comparison: most of its magnets, ordered alloys and semimetals, every crystal of over 24 atoms, and those with Pr, Nd or a noble gas. Eleven electron barriers with those metals, seven of them Cr's, were then 0.77 eV off, or 0.43 without Cr on BN, which was 2.2 eV too low. Three more were stopped unfinished.", "properties": {"electron barrier": {"bar": "missed, with an error in a change of substrate of 0.63 eV, against a bar of 0.40 and 1.31 for predicting no change", "least_change_taken_as_resolved": "0.65 eV"}, "hole barrier": {"bar": "missed, with an error in a change of substrate of 0.80 eV, against a bar of 0.40 and 1.71 for predicting no change", "least_change_taken_as_resolved": "0.8 eV"}}, "failed": {"a barrier's change between two metals on one substrate": "an error of 0.44 eV, against a bar of 0.40 and 0.38 for predicting no change", "work of separation": "an error in a change of 1.04 J/m², against a bar of 0.45 and 0.54 for predicting no change"}}, "known_limit": "Against measurements of liquid metals on crystals with a gap, this method's works of separation did worse than predicting no change. They are those of ideal, clean faces, and can be many times the measured ones, above all on diamond, SiC and nitrides. Our DFT code often warns that a k-mesh, which is shifted off Γ, lacks the crystal's symmetry. For 107 bulk crystals with that warning, the HSE06 gaps were within 0.1 eV of VASP's. Its effect on the slabs is untested.", "warnings": ["Nothing tests how far the two crystals would react in time, or whether this interface could be grown. Other faces, endings or oxygen contents can give very different values."], "caution": "Some of these results are doubtful; see the notes after them.", "substrate": {"formula": "Na2HgO2", "space_group": "I4/mmm", "lattice_lengths_A": [3.349, 3.349, 13.312], "face": "(001)", "cells_in_the_ending": 1, "outer_planes_before_relaxing": "Na, O at 0.4 Å, Hg at 2.4 Å", "on_the_relaxed_bare_face": "each element's outermost atom lies at a depth of 0.0 Å for Na, 0.3 Å for O and 2.3 Å for Hg", "hse06_gap_eV": 2.79, "r2scan_rvv10_gap_without_spin_orbit_coupling_eV": 1.97, "spin_orbit_coupling_included": true, "bare_ionisation_energy_eV": 4.48, "bare_electron_affinity_eV": 1.69}, "film": {"formula": "LiZn", "space_group": "Fd-3m", "lattice_lengths_A": [6.076, 6.076, 6.076], "face": "(100)", "cells_in_the_ending": 1, "outer_planes_before_relaxing": "LiZn, LiZn at 1.5 Å", "on_the_relaxed_bare_face": "each element's outermost atom lies at a depth of 0.0 Å for Li and 0.5 Å for Zn", "note": "The lattice lengths are the unstrained crystal's, and the bare levels the strained film's.", "bare_work_function_eV": 3.35}, "fit": "5 cells of LiZn(100) on 8 of Na₂HgO₂(001), with [031] along [1-10], in 89.7 Å² and 200 atoms; the film is strained by −1.4% and −1.4% in the plane and +2.2% along its normal", "values": {"electron_barrier_eV": 0.18, "hole_barrier_eV": 2.61, "work_of_separation_J_per_m2": 0.59, "shortest_distance_across_A": 1.76, "interface_dipole_eV": 1.49}, "standard_errors": {}, "definitions": {"electron_barrier_eV": "The substrate's conduction edge less the Fermi level.", "hole_barrier_eV": "The Fermi level less the substrate's valence edge.", "work_of_separation_J_per_m2": "The energy to part the interface into two relaxed slabs, with the film still strained.", "shortest_distance_across_A": "The shortest distance between an atom of the substrate and one of the film.", "interface_dipole_eV": "How far joining raises the film's levels against the substrate's, from where a common vacuum level puts them."}, "search": ["the learned potential PET-MAD, with D3's dispersion, relaxed 32 placings, and has a work of separation of 1.02 J/m² for this one", "Na₂HgO₂ ends, before relaxing and in one cell of its face, in Na, O at 0.4 Å, Hg at 2.4 Å", "LiZn ends, before relaxing and in one cell of its face, in LiZn, LiZn at 1.5 Å"], "other_endings": [], "bonding": "shortest distance across 1.76 Å (Li–O, the film's atom first); contacts within 1.17 times their covalent radii and 0.7 Å of both atoms' shortest: Li–O 5.6 per nm² at 1.76–1.86 Å, Zn–O 2.2 per nm² at 1.99–2.08 Å, Zn–Na 4.5 per nm² at 3.05–3.18 Å, Li–Na 1.1 per nm² at 3.25 Å", "structure": {"cell_A": [[6.698, 6.698, 0.0], [-6.698, 6.698, 0.0], [0.0, 0.0, 44.8]], "symbols": "Na O Hg O Na Na O Hg O Na Na O Hg O Na Na O Hg O Na Na O Hg O Na Na O Hg O Na Na O Hg O Na Na O Hg O Na Na O Hg O Na Na O Hg O Na Na O Hg O Na Na O Hg O Na Na O Hg O Na Na O Hg O Na Na O Hg O Na Na O Hg O Na Na O Hg O Na Na O Hg O Na Na O Hg O Na Na O Hg O Na Na O Hg O Na Na O Hg O Na Na O Hg O Na Na O Hg O Na Li Zn Li Zn Li Zn Li Zn Li Zn Li Zn Li Zn Li Zn Li Zn Li Zn Li Zn Li Zn Li Zn Li Zn Li Zn Li Zn Li Zn Li Zn Li Zn Li Zn Li Zn Li Zn Li Zn Li Zn Li Zn Li Zn Li Zn Li Zn Li Zn Li Zn Li Zn Li Zn Li Zn Li Zn Li Zn Li Zn Li Zn Li Zn Li Zn Li Zn", "substrate_atoms": 120, "positions_from_the_learned_potential_A": [[-1.67, 5.02, 6.82], [0.01, 6.7, 7.14], [-3.34, 3.35, 9.13], [3.35, 10.05, 11.12], [-1.67, 5.02, 11.48], [-3.35, 3.35, 13.4], [-1.67, 5.02, 13.77], [-1.67, 5.02, 15.77], [-1.67, 5.02, 17.76], [-3.35, 3.35, 18.13], [-1.68, 5.02, 20.01], [-0.0, 6.7, 20.39], [3.3, 10.0, 22.42], [3.26, 9.98, 24.45], [-1.76, 4.89, 24.55], [-1.67, 8.37, 6.82], [0.01, 10.05, 7.14], [-3.34, 6.7, 9.13], [-3.35, 6.7, 11.12], [-1.67, 8.37, 11.48], [-3.35, 6.7, 13.4], [-1.67, 8.37, 13.77], [-1.67, 8.37, 15.77], [-1.67, 8.37, 17.76], [-3.35, 6.7, 18.13], [-1.67, 8.38, 20.03], [0.0, 10.06, 20.46], [-3.31, 6.75, 22.44], [-3.28, 6.76, 24.47], [-1.57, 8.44, 24.57], [-5.02, 8.37, 6.82], [-3.34, 10.05, 7.14], [-6.69, 6.7, 9.13], [6.7, 6.7, 11.12], [1.67, 1.67, 11.48], [0.0, 0.0, 13.4], [1.67, 1.67, 13.77], [-5.02, 8.37, 15.77], [-5.02, 8.37, 17.76], [0.0, 0.0, 18.13], [1.67, 1.68, 20.03], [-3.34, 10.05, 20.48], [-0.01, 0.02, 22.42], [6.67, 6.72, 24.45], [1.61, 1.76, 24.64], [1.68, 5.02, 6.82], [3.36, 6.7, 7.14], [0.01, 3.35, 9.13], [-0.0, 3.35, 11.12], [1.67, 5.02, 11.48], [0.0, 3.35, 13.4], [1.67, 5.02, 13.77], [1.67, 5.02, 15.77], [1.67, 5.02, 17.76], [0.0, 3.35, 18.13], [1.67, 5.01, 20.02], [3.35, 6.7, 20.45], [-0.03, 3.34, 22.32], [-0.06, 3.34, 24.33], [1.62, 4.88, 24.6], [1.68, 8.37, 6.82], [-3.34, 3.35, 7.14], [0.01, 6.7, 9.13], [-0.0, 6.7, 11.12], [1.67, 8.37, 11.48], [0.0, 6.7, 13.4], [1.67, 8.37, 13.77], [1.67, 8.37, 15.77], [1.67, 8.37, 17.76], [0.0, 6.7, 18.13], [1.66, 8.37, 20.02], [3.34, 10.04, 20.46], [-0.03, 6.65, 22.35], [-0.08, 6.63, 24.36], [1.56, 8.34, 24.54], [-5.02, 5.02, 6.82], [-3.34, 6.7, 7.14], [0.01, 10.05, 9.13], [-0.0, 10.05, 11.12], [-5.02, 5.02, 11.48], [0.0, 10.05, 13.4], [1.67, 11.72, 13.77], [-5.02, 5.02, 15.77], [-5.02, 5.02, 17.76], [0.0, 10.05, 18.13], [-5.02, 5.04, 20.03], [-3.35, 6.7, 20.47], [0.01, 10.12, 22.43], [0.0, 10.16, 24.46], [-4.96, 5.1, 24.61], [-1.67, 11.72, 6.82], [-6.69, 6.7, 7.14], [-3.34, 10.05, 9.13], [3.35, 3.35, 11.12], [5.02, 5.02, 11.48], [3.35, 3.35, 13.4], [5.02, 5.02, 13.77], [5.02, 5.02, 15.77], [5.02, 5.02, 17.76], [3.35, 3.35, 18.13], [5.02, 5.03, 20.03], [-0.0, 0.0, 20.46], [-3.32, 10.03, 22.46], [-3.33, 10.02, 24.52], [4.97, 5.06, 24.6], [-1.67, 1.67, 6.82], [0.01, 3.35, 7.14], [3.36, 6.7, 9.13], [3.35, 6.7, 11.12], [-1.67, 1.67, 11.48], [3.35, 6.7, 13.4], [5.02, 8.37, 13.77], [-1.67, 1.67, 15.77], [-1.67, 1.67, 17.76], [3.35, 6.7, 18.13], [-1.68, 1.68, 20.02], [-0.0, 3.35, 20.35], [3.32, 6.69, 22.43], [3.28, 6.68, 24.48], [-1.66, 1.72, 24.64], [0.17, 12.65, 37.98], [-3.85, 7.29, 37.53], [-4.51, 5.28, 36.1], [0.84, 1.27, 36.19], [-3.84, 7.29, 34.56], [0.18, 12.65, 34.64], [0.84, 1.26, 33.11], [-4.51, 5.28, 33.1], [0.14, 12.54, 31.66], [-3.85, 7.35, 31.58], [-4.55, 5.25, 30.23], [0.83, 1.12, 30.18], [1.59, 1.82, 27.85], [0.06, 12.66, 28.68], [6.65, 6.71, 26.21], [-4.54, 5.59, 27.62], [-2.51, 4.61, 37.98], [0.17, 5.95, 37.53], [-0.49, 3.94, 36.1], [-1.84, 6.63, 36.19], [0.17, 5.95, 34.56], [-2.5, 4.61, 34.64], [-1.83, 6.62, 33.11], [-0.49, 3.94, 33.1], [-2.26, 4.83, 31.26], [0.23, 5.91, 31.64], [-0.14, 3.68, 29.76], [-2.99, 7.02, 29.13], [-0.48, 6.16, 28.85], [-2.47, 4.46, 28.35], [-3.02, 6.99, 26.24], [-0.35, 3.68, 27.09], [-1.17, 8.63, 37.98], [1.51, 9.97, 37.53], [0.84, 7.96, 36.1], [-0.5, 10.64, 36.19], [1.51, 9.97, 34.56], [-1.16, 8.63, 34.64], [-0.5, 10.64, 33.11], [0.84, 7.96, 33.1], [-1.44, 8.46, 31.24], [1.49, 9.98, 31.62], [0.82, 8.03, 30.17], [-0.59, 10.6, 30.02], [1.54, 10.04, 28.64], [-1.36, 8.76, 28.08], [-0.02, 10.23, 26.28], [0.97, 7.94, 27.5], [2.85, 7.29, 37.98], [-1.17, 1.94, 37.53], [4.86, 6.62, 36.1], [3.52, 9.3, 36.19], [-1.17, 1.94, 34.56], [2.85, 7.29, 34.64], [3.52, 9.3, 33.11], [4.86, 6.62, 33.1], [2.86, 7.34, 31.62], [-1.12, 1.99, 31.61], [4.88, 6.63, 30.29], [3.58, 9.37, 30.14], [-1.43, 1.64, 28.29], [2.92, 7.33, 28.79], [3.22, 9.84, 26.27], [3.15, 6.66, 26.45], [1.51, 3.27, 37.98], [4.19, 4.62, 37.53], [-3.17, 9.3, 36.1], [2.18, 5.29, 36.19], [4.19, 4.61, 34.56], [1.52, 3.27, 34.64], [2.18, 5.28, 33.11], [-3.17, 9.3, 33.1], [1.53, 3.26, 31.65], [4.14, 4.57, 31.59], [-3.4, 9.61, 29.66], [2.12, 5.34, 30.11], [4.36, 5.02, 28.24], [1.72, 4.89, 27.69], [-0.12, 6.31, 26.08], [-3.22, 10.03, 26.56]], "relaxed_positions_A": [[-1.67, 5.02, 6.82], [0.01, 6.7, 7.14], [-3.34, 3.35, 9.13], [3.35, 10.05, 11.12], [-1.67, 5.02, 11.48], [-3.35, 3.35, 13.4], [-1.67, 5.02, 13.77], [-1.67, 5.02, 15.77], [-1.67, 5.02, 17.76], [-3.35, 3.35, 18.13], [-1.68, 5.02, 20.06], [-0.0, 6.7, 20.39], [3.31, 10.0, 22.41], [3.29, 9.99, 24.43], [-1.73, 4.89, 24.52], [-1.67, 8.37, 6.82], [0.01, 10.05, 7.14], [-3.34, 6.7, 9.13], [-3.35, 6.7, 11.12], [-1.67, 8.37, 11.48], [-3.35, 6.7, 13.4], [-1.67, 8.37, 13.77], [-1.67, 8.37, 15.77], [-1.67, 8.37, 17.76], [-3.35, 6.7, 18.13], [-1.68, 8.38, 20.08], [0.01, 10.06, 20.45], [-3.3, 6.75, 22.44], [-3.27, 6.75, 24.46], [-1.56, 8.45, 24.56], [-5.02, 8.37, 6.82], [-3.34, 10.05, 7.14], [-6.69, 6.7, 9.13], [6.7, 6.7, 11.12], [1.67, 1.67, 11.48], [0.0, 0.0, 13.4], [1.67, 1.67, 13.77], [-5.02, 8.37, 15.77], [-5.02, 8.37, 17.76], [0.0, 0.0, 18.13], [1.68, 1.68, 20.07], [-3.35, 10.04, 20.45], [-0.01, 0.01, 22.42], [6.69, 6.72, 24.43], [1.64, 1.75, 24.66], [1.68, 5.02, 6.82], [3.36, 6.7, 7.14], [0.01, 3.35, 9.13], [-0.0, 3.35, 11.12], [1.67, 5.02, 11.48], [0.0, 3.35, 13.4], [1.67, 5.02, 13.77], [1.67, 5.02, 15.77], [1.67, 5.02, 17.76], [0.0, 3.35, 18.13], [1.68, 5.01, 20.06], [3.34, 6.7, 20.44], [-0.0, 3.34, 22.3], [-0.03, 3.34, 24.29], [1.65, 4.88, 24.62], [1.68, 8.37, 6.82], [-3.34, 3.35, 7.14], [0.01, 6.7, 9.13], [-0.0, 6.7, 11.12], [1.67, 8.37, 11.48], [0.0, 6.7, 13.4], [1.67, 8.37, 13.77], [1.67, 8.37, 15.77], [1.67, 8.37, 17.76], [0.0, 6.7, 18.13], [1.67, 8.37, 20.07], [3.34, 10.04, 20.44], [-0.02, 6.65, 22.35], [-0.05, 6.64, 24.35], [1.59, 8.35, 24.54], [-5.02, 5.02, 6.82], [-3.34, 6.7, 7.14], [0.01, 10.05, 9.13], [-0.0, 10.05, 11.12], [-5.02, 5.02, 11.48], [0.0, 10.05, 13.4], [1.67, 11.72, 13.77], [-5.02, 5.02, 15.77], [-5.02, 5.02, 17.76], [0.0, 10.05, 18.13], [-5.02, 5.03, 20.08], [-3.35, 6.7, 20.47], [0.01, 10.12, 22.42], [0.03, 10.14, 24.44], [-4.94, 5.1, 24.61], [-1.67, 11.72, 6.82], [-6.69, 6.7, 7.14], [-3.34, 10.05, 9.13], [3.35, 3.35, 11.12], [5.02, 5.02, 11.48], [3.35, 3.35, 13.4], [5.02, 5.02, 13.77], [5.02, 5.02, 15.77], [5.02, 5.02, 17.76], [3.35, 3.35, 18.13], [5.01, 5.03, 20.08], [-0.0, 0.0, 20.45], [-3.32, 10.04, 22.45], [-3.3, 10.02, 24.52], [4.98, 5.07, 24.56], [-1.67, 1.67, 6.82], [0.01, 3.35, 7.14], [3.36, 6.7, 9.13], [3.35, 6.7, 11.12], [-1.67, 1.67, 11.48], [3.35, 6.7, 13.4], [5.02, 8.37, 13.77], [-1.67, 1.67, 15.77], [-1.67, 1.67, 17.76], [3.35, 6.7, 18.13], [-1.68, 1.67, 20.06], [-0.01, 3.34, 20.33], [3.31, 6.68, 22.43], [3.32, 6.71, 24.49], [-1.64, 1.73, 24.63], [0.16, 12.64, 38.17], [-3.86, 7.29, 37.73], [-4.53, 5.27, 36.29], [0.83, 1.26, 36.38], [-3.86, 7.28, 34.76], [0.16, 12.64, 34.83], [0.83, 1.26, 33.3], [-4.53, 5.28, 33.29], [0.13, 12.53, 31.83], [-3.88, 7.34, 31.75], [-4.56, 5.23, 30.3], [0.79, 1.12, 30.3], [1.59, 1.85, 27.91], [0.09, 12.65, 28.73], [6.63, 6.7, 26.21], [-4.54, 5.59, 27.61], [-2.52, 4.6, 38.17], [0.16, 5.95, 37.73], [-0.51, 3.93, 36.29], [-1.85, 6.62, 36.38], [0.16, 5.94, 34.76], [-2.52, 4.61, 34.83], [-1.85, 6.61, 33.3], [-0.51, 3.94, 33.29], [-2.28, 4.82, 31.42], [0.22, 5.91, 31.81], [-0.21, 3.63, 29.89], [-3.02, 7.05, 29.22], [-0.46, 6.14, 28.9], [-2.53, 4.4, 28.47], [-2.96, 7.0, 26.27], [-0.45, 3.78, 27.21], [-1.18, 8.62, 38.17], [1.49, 9.96, 37.73], [0.83, 7.95, 36.29], [-0.51, 10.64, 36.38], [1.5, 9.96, 34.76], [-1.18, 8.62, 34.83], [-0.51, 10.63, 33.3], [0.83, 7.95, 33.29], [-1.42, 8.47, 31.46], [1.48, 9.96, 31.78], [0.79, 8.05, 30.25], [-0.61, 10.61, 30.13], [1.54, 10.04, 28.67], [-1.37, 8.82, 28.16], [-0.04, 10.27, 26.3], [0.94, 7.93, 27.49], [2.84, 7.28, 38.17], [-1.18, 1.93, 37.73], [4.85, 6.61, 36.29], [3.51, 9.3, 36.38], [-1.18, 1.93, 34.76], [2.84, 7.28, 34.83], [3.51, 9.29, 33.3], [4.85, 6.61, 33.29], [2.83, 7.33, 31.79], [-1.14, 1.96, 31.82], [4.88, 6.64, 30.38], [3.6, 9.33, 30.26], [-1.48, 1.62, 28.26], [2.88, 7.32, 28.83], [3.27, 9.84, 26.28], [3.18, 6.65, 26.48], [1.5, 3.26, 38.17], [4.17, 4.61, 37.73], [-3.19, 9.29, 36.29], [2.17, 5.28, 36.38], [4.18, 4.61, 34.76], [1.5, 3.27, 34.83], [2.17, 5.27, 33.3], [-3.19, 9.29, 33.29], [1.53, 3.25, 31.81], [4.14, 4.58, 31.77], [-3.38, 9.65, 29.8], [2.1, 5.34, 30.21], [4.4, 5.03, 28.29], [1.71, 4.83, 27.75], [-0.09, 6.28, 26.07], [-3.14, 10.07, 26.59]], "largest_force_eV_per_A": 0.021}, "notes_on_the_results": {"warnings": ["The joined cell has rearranged, moving an atom of Li in LiZn by 2.7 Å, and another search could end elsewhere.", "In the joined cell, through much of the slab of LiZn, some distances between neighbours have changed by about 0.4 Å beyond any strain, so it may no longer have the structure that is named."]}, "run_times": ["structure search with the learned potential PET-MAD and D3 (200 atoms): 392 s on 16 vCPUs (AMD EPYC).", "r²SCAN+rVV10 potentials and edges of a bulk crystal in our DFT code (5 atoms): 4 s on 16 vCPUs (AMD EPYC).", "HSE06 band edges of a bulk crystal in our DFT code (5 atoms): 7 s on 16 vCPUs (AMD EPYC).", "r²SCAN+rVV10 relaxation of a slab in our DFT code, 3 runs (80 to 200 atoms): 67 to 459 s each on 16 vCPUs (Intel Xeon).", "r²SCAN+rVV10 single point of a slab in our DFT code (200 atoms): 236 s on 60 vCPUs (Intel Xeon).", "r²SCAN+rVV10 single point of a slab in our DFT code, 2 runs (80 to 120 atoms): 40 to 174 s each on 16 vCPUs (Intel Xeon)."]}